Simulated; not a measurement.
{"formula": "SrB2Se6", "space_group": "Cmc2_1", "property": "effective masses", "method": {"name": "r²SCAN+rVV10 without spin–orbit coupling or phonons, as the bare bands' conductivity masses, averaged over each edge's carriers at 300 K", "program": "The DFT code and BoltzTraP2 26.3.1", "known_error": "In our tests against HSE06 with spin–orbit coupling, r²SCAN's mean masses were 8% off for the electrons of 12 semiconductors and 13% off for the holes of nine, which were mostly too light."}, "notes": ["A carrier's mass is the harmonic mean over directions.", "The distance to the next band is the least at one k-point, among the states within 0.1 eV of the edge.", "Coordinates of k are in the reciprocal axes of the conventional cell.", "The remaining notes are on the crystal's structure and ground state.", "The gap in r²SCAN+rVV10 is typically 20 to 30% too narrow, by our tests."], "caution": "The crystal's structure or ground state is in some doubt; see the notes after the results.", "values": {"electron_mass_mₑ": 1.0, "electron_masses_by_direction_mₑ": {"along c": 0.71, "along a": 0.91, "along b": 2.8}, "electron_density_of_states_mass_mₑ": 1.1, "effective_density_of_conduction_states_at_300_K_per_cm3": 2.9e+19, "conduction_bottom_at": "Γ", "distance_to_the_next_conduction_band_eV": 0.23, "hole_mass_mₑ": 1.8, "hole_masses_by_direction_mₑ": {"along c": 0.83, "along b": 3.4, "along a": 6.5}, "hole_density_of_states_mass_mₑ": 4.5, "effective_density_of_valence_states_at_300_K_per_cm3": 2.4e+20, "valence_top_at": "near k = (0.11, 0.4, 0)", "distance_to_the_next_valence_band_eV": 0.0}, "structure": {"cell": {"a": 12.31, "b": 6.878, "c": 10.429}, "sites": [["Sr", "4a", 0, 0.2133, 0], ["B", "8b", 0.1074, 0.2818, 0.4418], ["Se", "4a", 0, 0.1561, 0.3109], ["Se", "4a", 0, 0.3477, 0.5905], ["Se", "8b", 0.1776, 0.4858, 0.8547], ["Se", "8b", 0.2071, 0.0924, 0.531]], "relaxed_in": "r²SCAN+rVV10", "starting_structure": "a guess, made by putting other elements into another crystal's structure, and relaxing or resizing it with learned potentials"}, "ground_state": {"method": "r²SCAN+rVV10", "program": "dft", "energy_above_hull_meV_per_atom": 17, "magnetic_order": "none"}, "notes_on_the_results": {"notes": ["The remaining notes are on the crystal's structure and ground state.", "Learned potentials relaxed some other structures of this formula and put them higher, and DFT didn't calculate them, so one may still be lower."]}, "run_times": {"this_property": ["r²SCAN+rVV10 single point with band energies, 5 runs (18 atoms, 24 k-points): from 19 s (bands at 32 k-points) to 71 s (bands at 320 k-points) on 16 vCPUs (AMD EPYC), summing to 4.2 min.", "r²SCAN+rVV10 single point with band energies, 2 runs (18 atoms, 24 k-points): 27 s (bands at 1 k-point) and 29 s (bands at 7 k-points) on 4 vCPUs (AMD EPYC).", "BoltzTraP2, band interpolation and Boltzmann transport (18 atoms, 8 bands, 438 irreducible k-points): 19 s on 4 vCPUs (AMD EPYC).", "Together these used 73 vCPU-minutes."]}}